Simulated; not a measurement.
{"formula": "TiNi6In", "space_group": "P4/mmm", "property": "magnetic ground state among collinear orders", "method": {"name": "r²SCAN", "program": "dft", "known_error": "On metals of V to Ni other than oxides and halides in our tests, it told rightly whether a magnet has a net moment or is an antiferromagnet in 82 of 96, made strong magnets' net moments 14% too large on average, and gave moments to 13 of 22 that have no magnetic order. Its competing phases and elements may have used any of our builds. Put on one zero, their energies agreed within 0.13 meV per atom in nine of ten, but about one magnetic run in fifty ended in another state."}, "notes": ["The moments are spins alone, and a site's is that within a sphere whose radius is about 0.4 of its atom's shortest bond.", "A label such as Ni1 counts that element's sites, in the structure's order.", "Moments that are too large can reverse the polarisation's sign, as they do in iron.", "In our tests r²SCAN made most magnetic metals' net moments too large, a few by over half. A weak moment can be several times too large, and even a large one may not be real."], "caution": "Some of these results are doubtful; see the notes after them.", "values": {"magnetic_order": "ferromagnetic", "kind_of_order_is_decided_in_this_method": false, "net_moment_μB_per_formula_unit": 0.56, "magnetisation_T": 0.068, "site_moments_μB": {"Ti": -0.08, "Ni1": 0.18, "Ni2": 0.1, "Ni3": 0.13}, "spin_polarisation_at_fermi_level_percent": -71, "list_of_orders": [{"order": "parallel spins", "energy_meV_per_magnetic_atom": 0}, {"order": "spins opposed in all of the Ni1–Ni1 pairs at 7.23 Å", "energy_meV_per_magnetic_atom": 0.9}, {"order": "no moments", "energy_meV_per_magnetic_atom": 1.7}]}, "structure": {"cell": {"a": 3.64, "c": 7.232}, "sites": [["Ti", "1a", 0, 0, 0], ["Ni", "1c", 0.5, 0.5, 0], ["Ni", "1d", 0.5, 0.5, 0.5], ["Ni", "4i", 0, 0.5, 0.2382], ["In", "1b", 0, 0, 0.5]], "relaxed_in": "r²SCAN", "starting_structure": "a guess, made by putting other elements into another crystal's structure, and relaxing or resizing it with learned potentials"}, "ground_state": {"method": "r²SCAN", "program": "dft", "energy_above_hull_meV_per_atom": 25}, "notes_on_the_results": {"notes": ["By their coarse meshes of k-points, the list's energies can be several meV off.", "The polarisation is averaged over about 0.1 eV, and is negative since it favours the minority spin.", "The magnetic order is undecided, since the lowest states are too close to rank with confidence. One of them has opposed spins and no net moment, and the values are for another. DFT often gives a metal weak moments that the real one lacks, so this one's may not be real.", "This is the lowest state found from seven collinear starts. The list's distances and energies, per Ni, are from rougher runs with fewer k-points, on the structure relaxed from parallel spins. With the full k-points, and relaxed only where that promised a gain, the best other state lies 0.8 meV per Ni higher."]}}